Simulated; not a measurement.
{"reaction": "Nb(CH3)3Cl2 + HI → Nb(CH3)3ClI + HCl", "what": "Protolysis in the gas: the I of HI takes the place of Cl on Nb, and that leaves with its H.", "about": "One reaction of two uncharged molecules in the gas. The first is a precursor for atomic layer or chemical vapour deposition, a fragment of one or the product of its earlier exchanges, and the other a co-reactant, etchant, by-product or radical that it may meet. Such reactions run where doses overlap, and are only analogues of those on a surface. The reaction was listed by rule, so the same pair may react faster in another way, and its molecules may never have been made. Each is taken as a monomer, though some, such as BH3 and many of Al's, dimerise. Formulas show which atoms are joined, and no multiple bonds.", "method": {"program": "PySCF 2.15.1, in Gaussian basis sets with density fitting. Elements beyond Kr have scalar-relativistic core potentials, and lighter ones no relativity.", "search": "The learned potential OrbMol-v2 searched each molecule's shapes, conformers and spins. It sought the path from random guesses with the bonds half made, and by drawing the free molecules together, and followed each saddle down on both sides. Isomers of one complex are taken to interconvert freely.", "structures": "The lowest few forms of each molecule and the lowest path's saddles were relaxed in ωB97X-D3(BJ), in def2-TZVP with def2-SVP on C and H. So were that path's intermediates, and the reactants' complex and the deepest one where the potential binds them by over 34 kJ/mol, in one whole spin. That functional also gave the harmonic vibrations (by finite differences), the dipoles, the Mayer bond orders and the Hirshfeld charges, whose free atoms are spherical, spin-restricted Hartree–Fock ones.", "energies": "Single points on those structures in def2-TZVPD, with no counterpoise correction. ωB97M-V is the main method, and each molecule has the spin that is lowest in it. Open shells are unrestricted, and so is a singlet saddle, pair's complex or molecule with a partly filled d shell, where ωB97X-D3(BJ) finds that lower. Those states were tested for stability only in that functional, from which the others start. The d⁰ molecules of Cr, Ru and Os were tested too, unless a doubt says otherwise, but are taken as open shells only where all four functionals prefer that by 8 kJ/mol or more, since exact exchange favours it. Other singlet molecules are restricted and untested. r²SCAN has no exact exchange, and usually puts barriers too low. Spin–orbit coupling is left out, but for the levels of free O, OH and halogen atoms, which are from separate first-order PBE0 runs in our DFT code.", "CCSD(T)": "On restricted Hartree–Fock orbitals with a frozen core, in def2-TZVPP, plus MP2's change on going to def2-QZVPP. It isn't extrapolated to a complete basis. Transition metals' outer s and p shells, and the d shells of Ga to Br and In to I, are correlated in these valence bases with no counterpoise correction, which overbinds their saddles and complexes (by up to 26 kJ/mol, or 39%, in a few tests in MP2).", "thermal_terms": "Ideal gases at 1 bar, of rigid rotors with unscaled harmonic vibrations, each in one conformer. The entropy of modes under about 100 cm⁻¹ is damped by Grimme's formula. All the methods share these terms.", "rates": "Transition-state theory from the free reactants over each saddle, with Eckart's tunnelling. That is in series with their meeting, as hard spheres 5 Å across, and with the products' parting, by detailed balance with such a meeting (or for a single product, with its falling apart at kT/h). They're forward rates, in the limit of high pressure, with any complex in a steady state. An error of 10 kJ/mol changes one eightfold at 300 °C. The shared entropies' error can be tenfold too, and isn't in the spread."}, "known_errors": ["Against measurements on small molecules, ωB97M-V missed three of our five marks. Its reaction enthalpies are off by 7 kJ/mol on average (8%) in 27 cases with no transition metal, which passed, and by 20 (24%) in 14 with one, which missed. Its 16 rates of abstraction are off threefold on average, which passed. Its 12 other rates are off twentyfold, and their changes between like cases by 106%, which missed. The worst are its only two of transition metals: Ti(NMe2)4 with NH3 is ten million times too slow, for no known reason, and Fe(CO)4 with H2, which changes spin, 20,000 times too fast. Its 20 activation energies are off by 7 kJ/mol (42%), which missed. In that order CCSD(T), which lacks that Ti case, is off by 6%, 16%, elevenfold, eightfold and 21%. Four more cases have no calculated rate. Nearly all the rates are of silanes and germanes, and none is of Mo, W, Ru, Rh or Ir, nor of an exchange between centres, a silylation, an addition to an oxo or a transfer of O.", "In 47 random cases with a rate, most of them small, a separate search from other random starts gave one over ten times higher in 1 (2%), by 300,000 times, and over ten times lower in 2.", "DFT refines only the potential's lowest saddle for a stage, unless that fails. "], "molecules": {"Nb(CH3)3Cl2": {"spin": "singlet", "reacting_bonds": ["Nb–Cl 2.32 Å, order 1.15"], "charges_e": ["Nb +0.79"], "dipole_D": 0.05, "symmetry_number": 6}, "HI": {"spin": "singlet", "reacting_bonds": ["H–I 1.61 Å, order 0.99"], "dipole_D": 0.51, "symmetry_number": 1}, "Nb(CH3)3ClI": {"spin": "singlet", "reacting_bonds": ["Nb–I 2.67 Å, order 1.24"], "charges_e": ["Nb +0.76"], "dipole_D": 0.15, "symmetry_number": 3}, "HCl": {"spin": "singlet", "reacting_bonds": ["H–Cl 1.28 Å, order 0.99"], "dipole_D": 1.26, "symmetry_number": 1}}, "reaction_enthalpy_at_298_K_kJ_mol": {"ωB97M-V": 21.6, "PW6B95-D3(BJ)": 15.8, "PBE0-D3(BJ)": 14.9, "r²SCAN-D4": 21.5, "CCSD(T)": 11.3, "range": "10.3 kJ/mol, 61% of their mean size", "signs": "agree"}, "of_which_zero_point_kJ_mol": 2.0, "reaction_entropy_at_298_K_J_mol_K": 5.0, "ωB97M-V_reaction_free_energy_at_1_bar_kJ_mol": {"100 °C": 19.8, "200 °C": 19.4, "300 °C": 19.0, "400 °C": 18.7}, "paths": [{"whole_spin": "singlet", "tries": 128, "path": "The lowest found. A lower one may exist.", "stages": [{"imaginary_mode_cm-1": "345i", "enthalpy_over_the_free_reactants_at_298_K_kJ_mol": {"ωB97M-V": 55.7, "PW6B95-D3(BJ)": 47.0, "PBE0-D3(BJ)": 40.4, "r²SCAN-D4": 44.5, "CCSD(T)": 47.1, "range": "15.3 kJ/mol, 33% of their mean size", "signs": "agree"}, "of_which_zero_point_kJ_mol": 4.2, "entropy_at_298_K_J_mol_K": -161.3, "parting": ["Nb–Cl 2.56 Å, order 0.68", "H–I 1.83 Å, order 0.53"], "forming": ["Nb–I 2.98 Å, order 0.61", "H–Cl 1.59 Å, order 0.39"], "charge_on_the_first_reactants_atoms_e": 0.02, "structure_Å": "Nb 0.00 0.00 0.00; C -0.51 -0.08 -2.07; H -1.60 -0.21 -2.10; H -0.03 -0.95 -2.55; H -0.24 0.84 -2.63; C 1.99 -0.29 -0.80; H 2.30 0.59 -1.38; H 2.00 -1.18 -1.45; H 2.69 -0.45 0.03; C 1.14 1.54 0.99; H 1.89 1.06 1.63; H 0.49 2.17 1.61; H 1.64 2.18 0.24; Cl -1.64 1.95 -0.27; Cl 0.03 -2.23 0.53; I -1.60 0.14 2.51; H -1.90 1.39 1.20"}]}], "rates": {"°C": [100, 200, 300, 400], "log10_rate_constant_cm3_per_molecule_and_s": {"ωB97M-V": [-22.5, -20.6, -19.3, -18.3], "PW6B95-D3(BJ)": [-21.3, -19.6, -18.5, -17.7], "PBE0-D3(BJ)": [-20.4, -18.9, -17.9, -17.1], "r²SCAN-D4": [-20.9, -19.3, -18.3, -17.5], "CCSD(T)": [-21.3, -19.6, -18.5, -17.7], "range": [2.1, 1.7, 1.4, 1.2]}, "ωB97M-V_log10_chance_per_collision": [-12.9, -11.0, -9.8, -8.8], "ωB97M-V_limited_at_300_°C_by": "a saddle", "ωB97M-V_tunnelling_factor_at_the_highest_saddle": [1.1, 1.1, 1.0, 1.0]}, "run_times": ["search over shapes, conformers and spins, with the learned potential OrbMol-v2, 4 runs (2 to 15 atoms): 7 to 46 s each on 4 vCPUs (AMD EPYC, Intel Xeon).", "ωB97X-D3(BJ) relaxations and vibrations, and single points in four functionals, in PySCF, 2 runs (15 atoms): 662 to 1,269 s each on 8 vCPUs (AMD EPYC).", "ωB97X-D3(BJ) relaxations and vibrations, and single points in four functionals, in PySCF, 2 runs (2 atoms): 8 to 11 s each on 4 vCPUs (AMD EPYC).", "search for a reaction's path, with the learned potential OrbMol-v2, 2 runs (17 atoms): 376 to 409 s each on 16 vCPUs (AMD EPYC, Intel Xeon).", "ωB97X-D3(BJ) saddle search and vibrations, and single points in four functionals, in PySCF (17 atoms): 1,309 s on 8 vCPUs (AMD EPYC).", "CCSD(T) in a triple-zeta basis, and MP2 in that and a quadruple-zeta one, in PySCF, 2 runs (15 to 17 atoms): 2,033 to 5,894 s each on 32 vCPUs (AMD EPYC).", "CCSD(T) in a triple-zeta basis, and MP2 in that and a quadruple-zeta one, in PySCF (15 atoms): 2,659 s on 16 vCPUs (Intel Xeon).", "CCSD(T) in a triple-zeta basis, and MP2 in that and a quadruple-zeta one, in PySCF, 2 runs (2 atoms): 4 to 5 s each on 4 vCPUs (AMD EPYC)."]}